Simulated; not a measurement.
{"property": "how strain changes a point defect's energies", "host": "4H-SiC", "formula": "SiC", "defect": "Cu on a site of Si", "symbol": "Cu_Si", "method": "Plane-wave PAW DFT, in a supercell of 400 sites with one k-point at Γ, Gaussian smearing of 0.01 eV and no symmetry, at 0 K and without vibrations, dispersion or spin–orbit coupling. Each charge starts from its own lowest site, structure and spin, which a search of many sites, rebonded shapes and random moves had found in r²SCAN and HSE06, without strain. HSE06 relaxed the atoms to 0.005 eV/Å without strain, and to 0.01 at each strain of the series. DD-r²SCAN and r²SCAN each moved the atoms again, without strain. Each method has its own lattice and elastic constants, and its cutoff's middle is 390 eV in HSE06, 450 eV in DD-r²SCAN and 450 eV in r²SCAN. DD-r²SCAN is a dielectric-dependent global hybrid on r²SCAN, whose 15.1% of exact exchange is the inverse of r²SCAN's optical permittivity. G₀W₀ gives only the slope of the host's gap, on r²SCAN's orbitals and lattice and among 6×6×2 k-points. Each relaxed cell was searched for lower electronic states, with an open shell's net spin held. A strained one starts from the unstrained structure and magnetic order, so another form may come lower under strain. Dipoles come from the stress less the perfect supercell's, averaged over the defect's own symmetry. Charged formation energies have Kumagai and Oba's correction, with r²SCAN's static permittivity and its slope in the strain. Their dipoles take the band edge's own slope, in place of the program's estimated offset.", "known_error": "Against measurements, and as a share of their mean size, HSE06 missed the volumes of 12 dopants in Si, Ge, GaAs and diamond by 20% on average, the pressure shifts of 16 levels in Si, Ge, GaAs and InP by 19%, and the traceless dipoles of 6 defects in Si and diamond by 26%, with every clear sign right. Most of those levels' shifts are largely the band's own. No other host was checked, and so no oxide or nitride.", "definitions": "Strain and stress are positive in tension. The conventional cell's a lies along x and its b in the plane of x and y, and tensors are listed as xx, yy, zz, yz, xz and xy. The elastic dipole is minus the formation energy's slope in the strain, with the atoms' chemical potentials fixed. The relaxation volume is that energy's slope in the pressure, where 1 Å³ is 6.24 meV/GPa. It's the crystal's change of volume at a fixed number of sites. An atom's listed neighbours are only its nearest, and may leave out bonds that are over about a tenth longer. A charged defect's values depend on where its electrons go, and have the Fermi level tied to the valence band's top unless they name the conduction band. Where a strain splits either edge, dipoles and slopes take its mean, while the series takes the highest valence state and the lowest conduction one. Under biaxial strain the crystal is a film on the named plane with a free face, and under uniaxial stress a bar along the named direction with free sides, both by linear elasticity. Slopes are for the printed orientation under each equivalent plane or direction. The series takes at each sign the one that lowers the energy most, as if the defect could turn. Each charge is oriented and turned by itself, so the difference of two charges' printed slopes needn't be a level's. The values hold only for the printed form and its copies under the host's symmetry. Any form on an unlike site or along an unlike bond (basal instead of along c, or the reverse) wasn't strained, though it can lie close in energy and have slopes of the other sign.", "notes": ["By the search it can also take the charge -3 and +1, at which it wasn't strained.", "At a biaxial strain of +2% in HSE06, the charge -2 may have changed its form, as its energy is 18 meV lower than the stresses account for.", "At some strains the program doubted the state or energy of the charge -2 (changed_orbitals)."], "host_crystal": {"space_group": "P6_3mc", "a_b_c_Å": {"HSE06": [3.073, 3.073, 10.056], "DD-r²SCAN": [3.069, 3.069, 10.048], "r²SCAN": [3.078, 3.078, 10.077]}, "volume_per_atom_Å3": {"HSE06": 10.28, "DD-r²SCAN": 10.25, "r²SCAN": 10.33}, "bulk_modulus_GPa": {"HSE06": 233, "DD-r²SCAN": 235, "r²SCAN": 227}, "elastic_constants_in_HSE06_GPa": {"C11": 528, "C12": 115, "C13": 58, "C33": 577, "C44": 171, "C66": 207}, "band_gap_eV": {"HSE06": 3.15, "DD-r²SCAN": 3.51, "r²SCAN": 2.61}, "gap_under_pressure_meV_per_GPa": {"HSE06": 2.4, "DD-r²SCAN": 3.0, "r²SCAN": 2.2, "G₀W₀": 4.4}, "dipole_to_add_per_unit_charge_for_the_conduction_band_in_HSE06_eV": [-2.6, -2.6, 6.7, 0.0, 0.0, 0.0]}, "states": [{"charge": 0, "net_spin_μB": 3, "structure_in_HSE06": {"point_group_within_0.04_Å": "3m", "in_words": "One Cu has 4 C at 2.01 Å, and lies on a site of Si, which in the perfect crystal has 4 neighbours at a mean 1.89 Å. The largest moments, in μB, are 0.72 on Cu, 0.32 on C, 0.32 on C and 0.32 on C.", "nearest_atoms_Å": ["Cu 0.00 0.00 0.00", "C 1.64 -0.95 -0.66", "C 0.00 1.90 -0.66", "C -1.64 -0.95 -0.66", "C 0.00 0.00 2.01"]}, "Bader_charges_and_volumes_in_HSE06": "Cu +0.63 e and 10.8 Å³; the perfect host's C -2.87 e and 16.3 Å³; the perfect host's Si +2.87 e and 4.3 Å³", "elastic_dipole_eV": {"HSE06": [5.0, 5.0, 5.1, 0.0, 0.0, 0.0], "DD-r²SCAN": [4.8, 4.8, 5.0, 0.0, 0.0, 0.0], "r²SCAN": [4.3, 4.3, 4.6, 0.0, 0.0, 0.0]}, "relaxation_volume_Å3": {"HSE06": 3.4, "DD-r²SCAN": 3.3, "r²SCAN": 3.1}, "slopes_of_the_formation_energy": {"meV_per_%_of_biaxial_strain": {"(0 0 1)": {"HSE06": -89, "DD-r²SCAN": -87, "r²SCAN": -79}}, "meV_per_%_of_strain_under_uniaxial_stress": {"[1 0 0], [1 1 0], [0 1 0]": {"HSE06": -35, "DD-r²SCAN": -35, "r²SCAN": -32}}}}, {"charge": -1, "net_spin_μB": 2, "structure_in_HSE06": {"point_group_within_0.04_Å": "3m", "in_words": "One Cu has 4 C at 2.00 to 2.02 Å, and lies on a site of Si, which in the perfect crystal has 4 neighbours at a mean 1.89 Å. The largest moments, in μB, are 0.62 on Cu, 0.25 on C, 0.25 on C and 0.25 on C.", "nearest_atoms_Å": ["Cu 0.00 0.00 0.00", "C 0.00 0.00 2.00", "C 1.62 -0.94 -0.75", "C 0.00 1.87 -0.74", "C -1.62 -0.94 -0.74"]}, "Bader_charges_and_volumes_in_HSE06": "Cu +0.63 e and 10.7 Å³", "elastic_dipole_eV": {"HSE06": [1.4, 1.4, 13.8, 0.0, 0.0, 0.0], "DD-r²SCAN": [1.3, 1.3, 13.9, 0.0, 0.0, 0.0], "r²SCAN": [0.9, 0.9, 13.3, 0.0, 0.0, 0.0]}, "relaxation_volume_Å3": {"HSE06": 3.8, "DD-r²SCAN": 3.8, "r²SCAN": 3.6}, "relaxation_volume_with_the_Fermi_level_at_the_conduction_band_Å3": {"HSE06": 3.5, "DD-r²SCAN": 3.3, "r²SCAN": 3.2}, "slopes_of_the_formation_energy": {"meV_per_%_of_biaxial_strain": {"(0 0 1)": {"HSE06": 1, "DD-r²SCAN": 0, "r²SCAN": 6}}, "meV_per_%_of_strain_under_uniaxial_stress": {"[1 0 0], [1 1 0], [0 1 0]": {"HSE06": 0, "DD-r²SCAN": 0, "r²SCAN": 2}}}}, {"charge": -2, "net_spin_μB": 1, "structure_in_HSE06": {"point_group_within_0.04_Å": "1", "in_words": "One Cu has 4 C at 2.00 to 2.05 Å, and lies on a site of Si, which in the perfect crystal has 4 neighbours at a mean 1.89 Å. The largest moments, in μB, are 0.49 on Cu, 0.14 on C and 0.10 on C.", "nearest_atoms_Å": ["Cu 0.00 0.00 0.00", "C 0.03 1.88 -0.69", "C 1.66 -0.91 -0.68", "C -1.67 -0.94 -0.68", "C 0.00 0.00 2.05"]}, "Bader_charges_and_volumes_in_HSE06": "Cu +0.63 e and 10.7 Å³", "elastic_dipole_eV": {"HSE06": [5.7, 0.7, 14.6, -0.2, 0.0, 1.9], "DD-r²SCAN": [6.2, 0.0, 14.8, 0.2, 0.0, 0.0], "r²SCAN": [5.5, -1.2, 14.3, -0.2, 0.0, 0.0]}, "relaxation_volume_Å3": {"HSE06": 4.9, "DD-r²SCAN": 4.8, "r²SCAN": 4.4}, "relaxation_volume_with_the_Fermi_level_at_the_conduction_band_Å3": {"HSE06": 4.1, "DD-r²SCAN": 3.8, "r²SCAN": 3.7}, "slopes_of_the_formation_energy": {"meV_per_%_of_biaxial_strain": {"(0 0 1)": {"HSE06": -35, "DD-r²SCAN": -35, "r²SCAN": -18}}, "meV_per_%_of_strain_under_uniaxial_stress": {"[1 0 0]": {"HSE06": -44, "DD-r²SCAN": -51, "r²SCAN": -47}, "[1 1 0]": {"HSE06": -18, "DD-r²SCAN": 4, "r²SCAN": 13}, "[0 1 0]": {"HSE06": 21, "DD-r²SCAN": 4, "r²SCAN": 13}}}}], "levels": [{"transition": "(0/-1)", "above_the_valence_band_eV": {"HSE06": 1.25, "DD-r²SCAN": 1.41, "r²SCAN": 0.97}, "growth_of_its_distance_from_the_valence_band_meV_per_GPa": {"HSE06": 2, "DD-r²SCAN": 3, "r²SCAN": 3}, "growth_of_its_distance_from_the_conduction_band_meV_per_GPa": {"HSE06": 0, "DD-r²SCAN": 0, "r²SCAN": 0}}, {"transition": "(-1/-2)", "above_the_valence_band_eV": {"HSE06": 1.95, "DD-r²SCAN": 2.15, "r²SCAN": 1.71}, "growth_of_its_distance_from_the_valence_band_meV_per_GPa": {"HSE06": 6, "DD-r²SCAN": 6, "r²SCAN": 5}, "growth_of_its_distance_from_the_conduction_band_meV_per_GPa": {"HSE06": -4, "DD-r²SCAN": -3, "r²SCAN": -3}}], "agreement_of_the_methods": "Each of the defect's volumes and slopes has 3 methods. Of the 13 that aren't close to zero, they differ on the sign of 1 (the uniaxial slope for the charge -2 on [1 1 0]), and their range is a median 11% of the largest size. They agree on the order of the charges' volumes.", "series_in_HSE06": {"hydrostatic_pressure": {"volume_change_%": [-1.5, 0.0, 1.5], "pressure_GPa": [3.6, 0.0, -3.38], "band_gap_eV": [3.154, 3.146, 3.137], "charge_0": {"change_in_formation_energy_meV": [74, 0, -75], "mean_distance_from_Cu_to_its_4_nearest_C_Å": [1.996, 2.01, 2.024]}, "charge_-1": {"change_in_formation_energy_meV": [83, 0, -83], "mean_distance_from_Cu_to_its_4_nearest_C_Å": [1.998, 2.011, 2.024]}, "charge_-2": {"change_in_formation_energy_meV": [104, 0, -104], "mean_distance_from_Cu_to_its_4_nearest_C_Å": [2.01, 2.022, 2.035]}, "(0/-1)_above_the_valence_band_eV": [1.256, 1.248, 1.24], "(-1/-2)_above_the_valence_band_eV": [1.975, 1.953, 1.932]}, "biaxial_strain_on_(0 0 1)": {"strain_%": [-2.0, -1.0, 0.0, 1.0, 2.0], "stress_GPa": [-13.71, -6.58, 0.0, 6.06, 11.62], "volume_change_per_unit_strain": 1.8, "band_gap_eV": [2.986, 3.073, 3.146, 3.145, 3.042], "rise_of_the_valence_top_beyond_its_mean_slope_meV": [14, 3, 0, 62, 158], "charge_0": {"change_in_formation_energy_meV": [157, 84, 0, -94, -196], "mean_distance_from_Cu_to_its_4_nearest_C_Å": [1.978, 1.994, 2.01, 2.027, 2.045]}, "charge_-1": {"change_in_formation_energy_meV": [-44, -11, 0, -68, -181], "mean_distance_from_Cu_to_its_4_nearest_C_Å": [1.98, 1.995, 2.011, 2.027, 2.044]}, "charge_-2": {"change_in_formation_energy_meV": [17, 22, 0, -164, -449], "mean_distance_from_Cu_to_its_4_nearest_C_Å": [1.993, 2.007, 2.022, 2.038, 2.052]}, "(0/-1)_above_the_valence_band_eV": [1.047, 1.153, 1.248, 1.274, 1.263], "(-1/-2)_above_the_valence_band_eV": [2.014, 1.986, 1.953, 1.857, 1.685]}, "uniaxial_stress_along_[1 0 0]_unless_another_is_named": {"strain_%": [-1.0, 0.0, 1.0], "stress_GPa": [-5.12, 0.0, 4.87], "volume_change_per_unit_strain": 0.71, "band_gap_eV": [3.04, 3.146, 3.068], "rise_of_the_valence_top_beyond_its_mean_slope_meV": [55, 0, 50], "charge_0": {"change_in_formation_energy_meV": [32, 0, -39], "mean_distance_from_Cu_to_its_4_nearest_C_Å": [2.004, 2.01, 2.017]}, "charge_-1": {"change_in_formation_energy_meV": [-60, 0, -54], "mean_distance_from_Cu_to_its_4_nearest_C_Å": [2.005, 2.011, 2.018]}, "charge_-2": {"direction": ["[0 1 0]", null, "[1 0 0]"], "change_in_formation_energy_meV": [-138, 0, -155], "mean_distance_from_Cu_to_its_4_nearest_C_Å": [2.016, 2.022, 2.028]}, "(0/-1)_above_the_valence_band_eV": [1.156, 1.248, 1.233], "(-1/-2)_above_the_valence_band_eV": [1.875, 1.953, 1.852]}}, "run_times": ["HSE06 relaxation and search for lower states of the perfect supercell, in the DFT code (400 atoms): 36 s on one H200.", "HSE06 relaxation and search for lower states, in the DFT code, 4 runs (400 atoms): 44 to 89 s each on one H200.", "HSE06 relaxations and searches for lower states under strain of the perfect supercell, in the DFT code, 4 runs (400 atoms): 63 to 113 s each on one H200.", "HSE06 relaxations and searches for lower states under strain, in the DFT code, 3 runs (400 atoms): 197 to 441 s each on one H200.", "DD-r²SCAN relaxation and search for lower states of the perfect supercell, in the DFT code (400 atoms): 45 s on one H100.", "DD-r²SCAN relaxation and search for lower states, in the DFT code, 3 runs (400 atoms): 54 to 109 s each on one H200.", "r²SCAN relaxation and search for lower states of the perfect supercell, in the DFT code (400 atoms): 122 s on 16 vCPUs (AMD EPYC).", "r²SCAN relaxation and search for lower states, in the DFT code, 3 runs (400 atoms): 234 to 577 s each on 16 vCPUs (AMD EPYC, Intel Xeon)."]}